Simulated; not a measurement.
{"property": "wetting of a surface by a metal: the energies of its first pseudomorphic layers", "metal": "Re", "substrate": "W(100)", "series": ["Whole layers on W(100), by the metal", "Whole layers of Re, by the substrate"], "slab": "The slab was cut from the bulk crystal, and its lowest 2 atoms are held. Its cell has 10 atoms.", "method": "Plane-wave PAW DFT, with a dipole correction, a 15×15 k-mesh and 0.15 eV of Gaussian smearing, from which the energies are extrapolated to none. r²SCAN+rVV10 (cutoff 450 eV) chose the structures. PBEsol (420 eV), rev-vdW-DF2 (420 eV) and RPBE (420 eV) relaxed those again wherever they give a value, with no wider search. Each of these has its own lattice constant. In the DFT code each final energy had a search for lower electronic states with collinear spins, which doesn't try every magnetic order. There is no spin–orbit, zero-point or thermal term, and no vibrations were calculated. The free atom is in each method's lowest state, which needn't be the real atom's.", "search": "Each layer has one atom in the face's smallest cell. It was relaxed from each deep hollow of the best stack so far. Each method then relaxed the best again from a shifted start with no symmetry, while the other places may be saddles. The buried layer began as the first, with its atom and the substrate's top one swapped. The face's smallest cell allows nothing with a longer period, such as a slightly denser or looser layer, a dislocation, a ripple, or an alloy or antiferromagnetic order within a layer, any of which could lie lower. The clean face is unreconstructed too, which favours wetting where the real one reconstructs.", "definitions": "A layer's energy is the best stack's with it less the best without it, for each atom, over the unstrained bulk metal. If the first is negative, a whole layer is lower than large islands on this bare surface, so the metal wets it in equilibrium. If it's positive, this pseudomorphic layer alone doesn't wet.", "known_errors": "This method missed our own mark against measurements. In r²SCAN+rVV10 the first layer's sign gave the observed growth in 29 of 35 pairs, and wrongly said 'wets' in 1 and 'does not wet' in 5, while guessing that metals alone are wetted gets 29. Most of the latter misses are cobalt's. Real growth needn't be in equilibrium, and no nitride or carbide was among those pairs. On twelve of their own faces, metals' layers, which should be zero, were within 0.04 eV of it (about 1% of their cohesive energies). The smallest cell can hold a layer that isn't stable. Growing a stack layer by layer can miss a lower one. ", "doubts": ["Some of these results are doubtful; see the notes after them."], "layers'_energies_over_the_bulk_metal_eV": {"layer 1": {"r²SCAN+rVV10": -0.47, "PBEsol": -0.33, "rev-vdW-DF2": -0.34, "RPBE": -0.39}, "layer 2": {"r²SCAN+rVV10": 0.3, "PBEsol": 0.33, "rev-vdW-DF2": 0.33, "RPBE": 0.3}, "layer 3": {"r²SCAN+rVV10": 0.13, "PBEsol": 0.2, "rev-vdW-DF2": 0.19, "RPBE": 0.16}}, "agreement_on_the_sign": {"layer 1": "all 4 methods agree", "layer 2": "all 4 methods agree", "layer 3": "all 4 methods agree"}, "first_layer's_change_of_the_surface_energy_J_per_m2": {"r²SCAN+rVV10": -0.75, "PBEsol": -0.53, "rev-vdW-DF2": -0.54, "RPBE": -0.61}, "first_layer's_binding_against_free_atoms_eV": {"r²SCAN+rVV10": 8.43, "PBEsol": 9.11, "rev-vdW-DF2": 8.42, "RPBE": 7.43}, "first_layer_buried_under_the_substrate's_top_layer_over_lying_on_it_eV": {"r²SCAN+rVV10": 0.37, "PBEsol": 0.33, "rev-vdW-DF2": 0.34, "RPBE": 0.36}, "free_atom's_unpaired_electrons": {"r²SCAN+rVV10": 5.0, "PBEsol": 5.0, "rev-vdW-DF2": 5.0, "RPBE": 5.0}, "bulk_metal_cohesive_energy_eV": {"r²SCAN+rVV10": 7.96, "PBEsol": 8.79, "rev-vdW-DF2": 8.08, "RPBE": 7.04}, "in_r²SCAN+rVV10": {"surface_cell_ang": [[3.162, 0.0], [0.0, 3.162]], "bulk_metal": "hcp, with a = 2.752 Å and c = 4.453 Å", "principal_strains_of_the_layers_percent": {"against bcc (100) at the same volume per atom": [2.7, 2.7]}, "clean_slab": {"work_function_eV": 4.2}, "with 1 layer": {"neighbours_beneath_from_the_first_layer_up": ["4 W at 2.59 Å and 1 W at 2.96 Å, and straight above W at a depth of 2.96 Å"], "bader_charges_from_the_first_layer_up_e": [-0.55], "Hirshfeld_moments_from_the_first_layer_up_muB": [0.01], "top_layer's_d_band_centre_within_-10_to_8_eV_of_the_Fermi_level_eV": -0.6, "work_function_eV": 4.25, "atoms_ang": ["W 0.000 0.000 2.000", "W 1.581 1.581 3.581", "W 0.000 0.000 5.152", "W 1.581 1.581 6.736", "W 0.000 0.000 8.307", "W 1.581 1.581 9.900", "W 0.000 0.000 11.461", "W 1.581 1.581 13.070", "W 0.000 0.000 14.602", "W 1.581 1.581 16.262", "Re 3.162 3.162 17.566"]}, "with 2 layers": {"neighbours_beneath_from_the_first_layer_up": ["4 W at 2.78 Å and 1 W at 3.19 Å, and straight above W at a depth of 3.19 Å", "4 Re at 2.55 Å and 1 W at 2.88 Å, and straight above W at a depth of 2.88 Å"], "bader_charges_from_the_first_layer_up_e": [-0.1, -0.21], "Hirshfeld_moments_from_the_first_layer_up_muB": [0.0, 0.0], "top_layer's_d_band_centre_within_-10_to_8_eV_of_the_Fermi_level_eV": -0.98, "work_function_eV": 4.43, "atoms_ang": ["W 0.000 0.000 2.000", "W 1.581 1.581 3.581", "W 0.000 0.000 5.153", "W 1.581 1.581 6.735", "W 0.000 0.000 8.311", "W 1.581 1.581 9.890", "W 0.000 0.000 11.478", "W 1.581 1.581 13.044", "W 0.000 0.000 14.655", "W 1.581 1.581 16.185", "Re 3.162 3.162 17.841", "Re 4.742 4.742 19.063"]}, "with 3 layers": {"neighbours_beneath_from_the_first_layer_up": ["4 W at 2.69 Å and 1 W at 3.11 Å, and straight above W at a depth of 3.11 Å", "4 Re at 2.79 Å and 1 W at 3.17 Å, and straight above W at a depth of 3.17 Å", "4 Re at 2.52 Å and 1 Re at 2.84 Å, and straight above Re at a depth of 2.84 Å"], "bader_charges_from_the_first_layer_up_e": [-0.35, 0.1, -0.14], "Hirshfeld_moments_from_the_first_layer_up_muB": [0.0, 0.0, 0.0], "top_layer's_d_band_centre_within_-10_to_8_eV_of_the_Fermi_level_eV": -1.14, "work_function_eV": 4.24, "atoms_ang": ["W 0.000 0.000 2.000", "W 1.581 1.581 3.581", "W 0.000 0.000 5.150", "W 1.581 1.581 6.738", "W 0.000 0.000 8.303", "W 1.581 1.581 9.899", "W 0.000 0.000 11.457", "W 1.581 1.581 13.060", "W 0.000 0.000 14.612", "W 1.581 1.581 16.227", "Re 3.162 3.162 17.720", "Re 4.742 4.742 19.396", "Re 6.323 6.323 20.563"]}, "with the buried layer": {"top_atoms_ang": ["W 1.581 1.581 13.069", "W 0.000 0.000 14.596", "Re 1.581 1.581 16.237", "W 3.162 3.162 17.562"]}}, "notes_on_the_results": {"doubts": ["The clean slab is magnetic in r²SCAN+rVV10, which may be an artefact, and the energies there include whatever of that magnetism the metal quenches."]}, "run_times": ["r²SCAN+rVV10 relaxation of a bulk metal in the DFT code, 2 runs (1 to 2 atoms): 9 to 15 s each on 8 vCPUs (AMD EPYC).", "r²SCAN+rVV10 relaxation of a clean slab (10 atoms): 188 s on 16 vCPUs (AMD EPYC).", "r²SCAN+rVV10 relaxation of whole layers, with the search for lower states, in the DFT code, 4 runs (11 to 13 atoms): 204 to 319 s each on 8 vCPUs (AMD EPYC).", "r²SCAN+rVV10 relaxation of whole layers from a shifted start, with no symmetry, in the DFT code, 8 runs (11 to 13 atoms): 215 to 344 s each on 8 vCPUs (AMD EPYC).", "PBEsol relaxation of a bulk metal in the DFT code, 2 runs (1 to 2 atoms): 8 to 9 s each on 8 vCPUs (AMD EPYC).", "PBEsol relaxation of a clean slab (10 atoms): 10 s on 16 vCPUs (AMD EPYC).", "PBEsol relaxation of whole layers, with the search for lower states, in the DFT code, 4 runs (11 to 13 atoms): 125 to 199 s each on 8 vCPUs (AMD EPYC).", "PBEsol relaxation of whole layers from a shifted start, with no symmetry, in the DFT code, 4 runs (11 to 13 atoms): 71 to 91 s each on 8 vCPUs (AMD EPYC, Intel Xeon).", "rev-vdW-DF2 relaxation of a bulk metal in the DFT code, 2 runs (1 to 2 atoms): 11 to 12 s each on 8 vCPUs (AMD EPYC).", "rev-vdW-DF2 relaxation of a clean slab (10 atoms): 11 s on 16 vCPUs (AMD EPYC).", "rev-vdW-DF2 relaxation of whole layers, with the search for lower states, in the DFT code, 4 runs (11 to 13 atoms): 104 to 154 s each on 8 vCPUs (AMD EPYC).", "rev-vdW-DF2 relaxation of whole layers from a shifted start, with no symmetry, in the DFT code, 4 runs (11 to 13 atoms): 83 to 129 s each on 8 vCPUs (AMD EPYC).", "RPBE relaxation of a bulk metal in the DFT code, 2 runs (1 to 2 atoms): 7 to 8 s each on 8 vCPUs (AMD EPYC).", "RPBE relaxation of a clean slab (10 atoms): 12 s on 16 vCPUs (AMD EPYC).", "RPBE relaxation of whole layers, with the search for lower states, in the DFT code, 4 runs (11 to 13 atoms): 127 to 153 s each on 8 vCPUs (AMD EPYC).", "RPBE relaxation of whole layers from a shifted start, with no symmetry, in the DFT code, 4 runs (11 to 13 atoms): 62 to 107 s each on 8 vCPUs (AMD EPYC).", "r²SCAN+rVV10 single point of a clean slab, with the search for lower states, in the DFT code (10 atoms): 193 s on 16 vCPUs (AMD EPYC).", "r²SCAN+rVV10 states of a free atom in the DFT code (1 atoms): 34 s on 8 vCPUs (AMD EPYC).", "PBEsol single point of a clean slab, with the search for lower states, in the DFT code (10 atoms): 49 s on 16 vCPUs (AMD EPYC).", "PBEsol states of a free atom in the DFT code (1 atoms): 11 s on 8 vCPUs (AMD EPYC).", "rev-vdW-DF2 single point of a clean slab, with the search for lower states, in the DFT code (10 atoms): 43 s on 16 vCPUs (AMD EPYC).", "rev-vdW-DF2 states of a free atom in the DFT code (1 atoms): 17 s on 8 vCPUs (AMD EPYC).", "RPBE single point of a clean slab, with the search for lower states, in the DFT code (10 atoms): 49 s on 16 vCPUs (AMD EPYC).", "RPBE states of a free atom in the DFT code (1 atoms): 10 s on 8 vCPUs (AMD EPYC)."]}